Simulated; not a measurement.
{"formula": "K2Gd4Cu4S9", "space_group": "C2/m", "property": "altermagnetism and spin splitting", "method": {"name": "r²SCAN", "program": "dft", "known_error": "Its classing of a given order agreed with a second analysis for all 137 antiferromagnets in our tests, so it is as sure as the calculated order and structure."}, "notes": ["These values belong to the calculated collinear order, which may well not be the real one, and another order would have others.", "The remaining notes are on the crystal's structure and ground state.", "r²SCAN can choose the wrong magnetic order, or give one to a crystal that really has none."], "structure": {"cell": {"a": 13.771, "b": 3.967, "c": 16, "beta": 109.73}, "sites": [["K", "4i", 0.0272, 0, 0.7687], ["Gd", "4i", 0.234, 0, 0.6047], ["Gd", "4i", 0.345, 0, 0.9463], ["Cu", "4i", 0.2465, 0, 0.2281], ["Cu", "4i", 0.4325, 0, 0.5397], ["S", "2a", 0, 0, 0], ["S", "4i", 0.1347, 0, 0.4249], ["S", "4i", 0.3016, 0, 0.1052], ["S", "4i", 0.3476, 0, 0.7788], ["S", "4i", 0.3908, 0, 0.3733]], "relaxed_in": "r²SCAN", "starting_structure": "a guess, made by putting other elements into another crystal's structure, and relaxing or resizing it with learned potentials"}, "values": {"is_altermagnet": false, "largest_spin_moment_within_a_sphere_μB": 6.95}, "ground_state": {"method": "r²SCAN", "program": "dft", "energy_above_hull_meV_per_atom": 7, "magnetic_order": "antiferromagnetic"}, "notes_on_the_results": {"notes": ["In the calculated order, spins are parallel out to 3.97 Å, and opposed in all of the Gd2–Gd2 pairs at 4.03 Å and in all of the Gd1–Gd1 pairs at 4.04 Å. An element's sites are numbered as they come in the structure. The real crystal's pattern can be another.", "It isn't an altermagnet, since an inversion takes one spin's atoms to the other's, which makes the two spins' bands the same at every k-point. None of the orders that were searched is one.", "The remaining notes are on the crystal's structure and ground state.", "At its size, the gap in r²SCAN is typically 20 to 40% too narrow, by our tests, and can be under half the real one."]}}